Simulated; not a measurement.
{"series": "Paramagnetic pairs with Si on a site of Hf in polar orthorhombic HfO₂, at the charge -3", "what_changes": "its partner (a small v is a vacancy)", "about": "These values are gathered from the members' own records, and the series may have further members that aren't given here. A pair of members is compared in the methods that have both. The methods disagree on it if two put it in opposite orders, each by more than any stated margin, and it's otherwise too close to tell if one is within that margin. Signs are counted likewise. A percentage is null where the mean size is within the margin. Agreement between methods doesn't show that they're right.", "quantities": [{"quantity": "the principal hyperfine coupling of ¹⁷⁷Hf, for the shell and along the axis where it's largest in HSE06, in MHz", "methods_and_checks": ["These are calculated by DFT in VASP, in HSE06, a dielectric-dependent PBE0, r²SCAN and PBEsol, all at HSE06's static structure, with no spin–orbit coupling. Even in the hybrids, a small isotropic part can be off by tens of per cent or more for that reason, as each record's tests on radicals show. Each cell has one k-point. For the same spin density a coupling goes as 1/S. Against measured couplings, HSE06's median error in size was 7% for nuclei other than transition-metal guests' own, which passed our check, and 39% for those, which missed it: d³ and d⁵ ions were too small, and the d⁷ and d⁸ ions of Co, Ni and Cu too large."], "members": [{"member": "Mg_Hf, S = 1/2", "note": "its own record has a further note", "HSE06": 9.36, "DD-PBE0": 9.68, "r²SCAN": 9.37, "PBEsol": 12.1}, {"member": "Ti_Hf, S = 3/2", "note": "another state is close; its own record has a further note; the PAW file's error in its metal's a is large", "HSE06": 4.08, "DD-PBE0": 4.23, "r²SCAN": 4.0, "PBEsol": 5.3}, {"member": "v_O, S = 1/2", "note": "on site 1 of O's 2 kinds (3 Hf at a mean 2.10 Å in the crystal); its own record has a further note", "HSE06": 215.0, "DD-PBE0": 213.0, "r²SCAN": 216.0}]}, {"quantity": "the principal hyperfine coupling of ¹⁷O, for the shell and along the axis where it's largest in HSE06, in MHz", "methods_and_checks": ["These are calculated by DFT in VASP, in HSE06, a dielectric-dependent PBE0, r²SCAN and PBEsol, all at HSE06's static structure, with no spin–orbit coupling. Even in the hybrids, a small isotropic part can be off by tens of per cent or more for that reason, as each record's tests on radicals show. Each cell has one k-point. For the same spin density a coupling goes as 1/S. Against measured couplings, HSE06's median error in size was 7% for nuclei other than transition-metal guests' own, which passed our check, and 39% for those, which missed it: d³ and d⁵ ions were too small, and the d⁷ and d⁸ ions of Co, Ni and Cu too large."], "members": [{"member": "Mg_Hf, S = 1/2", "note": "its own record has a further note", "HSE06": -91.4, "DD-PBE0": -91.0, "r²SCAN": -92.8, "PBEsol": -87.5}, {"member": "Ti_Hf, S = 3/2", "note": "another state is close; its own record has a further note; the PAW file's error in its metal's a is large", "HSE06": -30.0, "DD-PBE0": -29.9, "r²SCAN": -30.3, "PBEsol": -28.6}, {"member": "v_O, S = 1/2", "note": "on site 1 of O's 2 kinds (3 Hf at a mean 2.10 Å in the crystal); its own record has a further note", "HSE06": -33.0, "DD-PBE0": -32.8, "r²SCAN": -35.6, "PBEsol": -29.3}], "agreement": {"margin": 1.0, "all methods": {"on_each_member's_sign": {"agree": 3, "disagree": 0}, "on_each_pair's_order": {"agree": 2, "disagree": 0, "too_close_to_tell": 1}}, "DD-PBE0 against HSE06": {"on_each_member's_sign": {"agree": 3, "disagree": 0}, "on_each_pair's_order": {"agree": 3, "disagree": 0}, "mean_difference": 0.233, "mean_absolute_difference_as_percent_of_the_mean_size": 0.5, "mean_absolute_difference_in_changes_between_members_as_percent_of_their_mean_size": 0.5}, "r²SCAN against HSE06": {"on_each_member's_sign": {"agree": 3, "disagree": 0}, "on_each_pair's_order": {"agree": 3, "disagree": 0}, "mean_difference": -1.43, "mean_absolute_difference_as_percent_of_the_mean_size": 2.8, "mean_absolute_difference_in_changes_between_members_as_percent_of_their_mean_size": 3.7}, "PBEsol against HSE06": {"on_each_member's_sign": {"agree": 3, "disagree": 0}, "on_each_pair's_order": {"agree": 2, "disagree": 0, "too_close_to_tell": 1}, "mean_difference": 3.0, "mean_absolute_difference_as_percent_of_the_mean_size": 5.8, "mean_absolute_difference_in_changes_between_members_as_percent_of_their_mean_size": 4.1}}}]}